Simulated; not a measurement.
{"material": "amorphous As₃₄Ge₁₅Te₅₁", "family": "chalcogenide glasses", "design": {"Ge": 15, "As": 34, "Sb": 0, "Si": 0, "Ga": 0, "chalcogens": {"Te": 100}}, "nominal_atomic_percent": {"As": 34, "Ge": 15, "Te": 51.0}, "method": "One small cell of this glass, which a learned potential quenched from the melt. r²SCAN-D3 in the DFT code relaxed the atoms without spin, in a cell whose volume the potential had set, and HSE06 was run on the result. A gap lies between a cell's highest filled and lowest empty levels at Γ. The gap without tail states leaves about four orbitals per hundred atoms out of each band. The formation energy is from the elements' crystals, with no correction. The quench is many orders of magnitude faster than any real melt's, and the glass has no hydrogen or pores, so a deposited film may be denser or lighter. This composition may crystallise or unmix when it is really melted. In tests r²SCAN-D3 lowered the potential's resting cells by 20 to 75 meV/atom, so the potential's structures are approximate.", "check_against_measurements": "None of these values has been checked against measurements.", "atoms_in_the_cell": {"As": 28, "Ge": 12, "Te": 42}, "shows_crystalline_order": false, "formation_energy_ev_per_atom": 0.096, "r2scan_gap_ev": 0.605, "r2scan_gap_without_tail_states_ev": 1.068, "hse06_gap_ev": 0.896, "hse06_gap_without_tail_states_ev": 1.402, "relaxation": {"converged": true, "steps": 15, "energy_change_ev": -2.423, "largest_force_left_ev_per_angstrom": 0.05}, "structure_from_the_learned_potential": {"cubic_cell_side_angstrom": 13.871, "positions_angstrom": {"As": [[9.261, 1.485, 5.587], [1.436, 6.373, 1.618], [9.412, 10.28, 12.426], [8.575, 3.086, 8.602], [11.628, 8.323, 5.882], [11.414, 11.827, 10.262], [13.428, 6.234, 10.296], [7.471, 3.429, 12.225], [7.957, 8.477, 4.262], [10.39, 13.524, 8.66], [5.258, 2.565, 11.461], [0.154, 5.883, 7.89], [12.318, 8.431, 9.885], [9.459, 12.443, 13.675], [3.22, 9.943, 1.161], [7.7, 13.455, 12.195], [11.863, 4.696, 7.602], [7.772, 4.853, 10.194], [0.046, 7.386, 3.425], [5.823, 9.314, 3.243], [6.821, 1.117, 5.846], [4.054, 3.408, 6.546], [3.306, 10.241, 8.752], [0.116, 7.38, 13.628], [5.986, 3.262, 4.883], [5.298, 4.858, 10.041], [13.448, 8.307, 7.603], [0.1, 12.846, 7.541]], "Ge": [[2.222, 0.203, 8.054], [13.666, 9.726, 2.594], [9.511, 3.812, 4.69], [9.044, 4.24, 2.177], [5.05, 11.513, 4.45], [0.984, 1.948, 4.78], [9.154, 0.585, 3.309], [10.396, 6.649, 7.238], [9.443, 8.7, 2.234], [6.062, 5.068, 13.47], [1.07, 11.493, 3.804], [8.537, 10.66, 5.241]], "Te": [[5.55, 9.098, 7.932], [3.913, 3.586, 13.469], [7.532, 1.836, 1.575], [7.743, 11.33, 10.661], [2.152, 4.463, 5.117], [0.334, 2.301, 11.341], [10.189, 6.469, 12.865], [11.5, 0.849, 2.196], [4.407, 7.202, 3.948], [4.562, 10.602, 12.857], [9.821, 1.578, 10.413], [5.54, 6.95, 11.715], [10.915, 6.501, 1.759], [2.001, 8.003, 5.228], [11.209, 10.631, 2.457], [13.822, 4.169, 1.478], [6.476, 1.508, 8.458], [7.806, 9.008, 0.183], [0.711, 9.976, 0.081], [5.652, 12.951, 13.845], [4.022, 12.662, 9.372], [9.834, 7.69, 9.545], [13.194, 13.302, 4.489], [3.002, 12.381, 2.241], [1.725, 6.899, 11.602], [2.03, 2.61, 9.222], [12.09, 4.253, 5.024], [12.028, 4.481, 11.857], [8.238, 5.54, 6.24], [10.438, 2.626, 0.269], [5.012, 1.753, 2.944], [0.172, 11.765, 9.961], [1.542, 2.028, 2.133], [12.45, 1.067, 7.916], [7.937, 12.156, 3.142], [6.821, 5.793, 1.984], [4.556, 5.865, 7.639], [2.632, 10.858, 5.932], [6.663, 11.493, 6.914], [11.626, 13.298, 12.445], [3.199, 0.512, 5.626], [10.724, 10.658, 6.69]]}}, "structure_relaxed_by_dft": {"cubic_cell_side_angstrom": 13.871, "positions_angstrom": {"As": [[9.235, 1.626, 5.612], [1.577, 6.287, 1.561], [9.749, 10.424, 12.811], [8.519, 2.954, 8.817], [11.624, 8.318, 5.961], [11.554, 11.829, 10.352], [13.13, 6.248, 10.308], [6.958, 3.33, 12.47], [7.998, 8.53, 4.374], [10.555, 13.534, 8.718], [4.865, 2.76, 11.271], [0.006, 5.974, 7.939], [12.129, 8.503, 9.991], [9.505, 12.756, 13.679], [3.247, 10.335, 0.994], [7.74, 13.373, 12.004], [11.771, 4.741, 7.571], [7.872, 4.629, 10.563], [0.179, 7.416, 3.333], [5.974, 9.434, 3.287], [6.788, 1.245, 5.717], [3.871, 3.341, 6.215], [3.431, 9.879, 8.524], [0.212, 7.181, 13.537], [5.884, 3.373, 4.759], [5.439, 5.033, 10.174], [13.313, 8.403, 7.726], [0.209, 12.736, 7.731]], "Ge": [[2.374, 0.033, 8.033], [13.824, 9.776, 2.459], [9.461, 3.906, 4.558], [9.026, 4.244, 1.921], [5.051, 11.495, 4.613], [0.551, 1.767, 5.01], [9.299, 0.591, 3.403], [10.257, 6.64, 7.262], [9.531, 8.753, 2.366], [5.501, 4.967, 13.753], [1.314, 11.695, 3.486], [8.544, 10.714, 5.354]], "Te": [[5.747, 8.773, 7.836], [3.191, 3.337, 13.128], [7.649, 1.736, 1.603], [8.1, 11.059, 10.807], [2.25, 4.684, 4.678], [0.988, 2.08, 11.524], [9.984, 6.61, 13.022], [11.778, 0.965, 2.434], [4.688, 7.143, 3.579], [4.676, 10.575, 12.698], [9.87, 1.434, 10.529], [5.361, 6.951, 11.936], [10.987, 6.576, 1.789], [2.066, 7.649, 5.321], [11.351, 10.663, 2.291], [13.82, 4.169, 1.418], [6.376, 1.559, 8.31], [7.963, 9.027, 0.278], [0.834, 9.725, 13.775], [5.876, 12.757, 0.055], [3.981, 12.325, 9.425], [9.686, 7.719, 9.571], [13.206, 13.195, 4.506], [2.188, 12.755, 1.187], [1.608, 6.752, 11.349], [2.086, 2.454, 9.083], [12.015, 4.516, 4.959], [11.702, 4.536, 12.203], [8.133, 5.471, 6.282], [10.506, 2.523, 0.134], [5.033, 1.981, 2.704], [0.321, 11.961, 10.235], [1.429, 2.045, 2.38], [12.668, 1.051, 8.064], [8.191, 12.121, 3.179], [6.807, 6.027, 1.978], [4.465, 6.144, 8.013], [2.693, 10.725, 5.997], [6.611, 11.549, 6.896], [11.815, 13.264, 12.527], [3.116, 0.712, 5.56], [10.742, 10.652, 6.741]]}}, "run_times": ["a learned potential's quench at 0.5 K/ps in LAMMPS, 4 melts to a run, 4 runs (400 atoms): 5,594 to 6,909 s each on 4 vCPUs (AMD EPYC).", "a learned potential's quench of 6 small cells in LAMMPS (82 atoms): 237 s on 4 vCPUs (AMD EPYC).", "r²SCAN-D3 relaxation, 6 runs (78 to 82 atoms): 139 to 292 s each on 16 vCPUs (AMD EPYC).", "r²SCAN-D3 single point, 6 runs (78 to 82 atoms): 9 to 36 s each on 16 vCPUs (AMD EPYC, Intel Xeon).", "HSE06 single point, 6 runs (78 to 82 atoms): 24 to 46 s each on 16 vCPUs (AMD EPYC, Intel Xeon)."]}